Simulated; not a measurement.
{"subject": "a clean grain boundary", "material": "WC (WC type)", "boundary": "(21-33) twin boundary", "method": "Plane-wave PAW DFT in our DFT code, at 0 K, without vibrations or spin–orbit coupling. The cell is a periodic bicrystal of 72 atoms, with two equivalent boundaries about 12 Å apart. r²SCAN relaxed its atoms (to 0.01 eV/Å, from a shaken start in place of the program's test for saddles) and its third vector, with the other two held at r²SCAN's bulk lattice. The boundary's energy is the bicrystal's excess over the perfect crystal, on the same k-points in the plane. The work of separation is the energy to part one boundary into two faces in the same repeat, so it has no plastic work and no larger reconstruction. The faces are as the cut leaves them, and may keep part of the boundary. r²SCAN relaxed the faces on a coarser mesh, and their energy is on the bicrystal's. The values in PBEsol and RPBE are single points on r²SCAN's structures, scaled evenly to each method's own bulk volume. The bicrystal's mesh has 108 k-points, a Gaussian smearing of 0.15 eV is extrapolated to none, and the smooth cutoff's middle is 450 eV in r²SCAN, 450 eV in PBEsol and 450 eV in RPBE. The search for lower electronic states was on for these energies.", "search": "Potentials only proposed the structures. 1,173 trials, many with annealing, varied the grains' slide and the boundary's number of atoms, in repeats of up to 2 coincidence cells, at the crystal's own composition. Most ran on the learned potential NEP89, and the learned potential PET-MAD ranked the best. The first two searches, which were independent, ended on the same energy. r²SCAN relaxed 5 candidates, and this is the lowest that ended soundly, or the simplest within 0.003 J/m² plus 0.7% of it. The cut is the weakest that the potential found among 61 flat and wavy ones.", "lab_check": "Our energies of conducting compounds' boundaries have no lab check, as we found no usable measurement.", "our_tests": "These are of samples from all our crystals. Of 62 boundaries searched again, about three times as long and from other seeds, 4 fell by 3 to 5% in energy and no other by over 1%. In 30, grains 1.7 times as thick changed the energy by 1.3% on average (at most 6.5%), and the excess volume by 0.03 Å (10% of its mean). Relaxing 13 again, with no symmetry and the program's own tolerances and test for saddles, left 12 within 0.5%, while one grain of the other transformed. On six, VASP's r²SCAN was within 3% of our DFT code's in the work of separation, and in the energy within 4%, or 0.003 J/m² for a twin of 0.02.", "doubts": ["Its work of separation is an upper bound, as a larger repeat or a further search may find a weaker cut."], "geometry": {"relation": "The upper grain is the lower one turned by 180° about the boundary's normal.", "disorientation_deg": 96, "lower_grain's_directions": {"x": "[11-2-3]"}, "r²SCAN_lattice_constants_A": [2.913, 2.913, 2.836], "in_series": ["twins by 180° about the boundary's normal"]}, "boundary_energy_J_m2": {"r²SCAN": 3.857, "PBEsol": 3.868, "RPBE": 3.561}, "work_of_separation_J_m2": {"r²SCAN": 4.69, "PBEsol": 5.06, "RPBE": 3.96}, "agreement": "The methods agree on the sign of the boundary's energy, and span 8% of r²SCAN's value. The methods agree on the sign of the work of separation, and span 23% of r²SCAN's value.", "r²SCAN_plain_faces": {"about": "r²SCAN relaxed the perfect crystal's slab, 14 Å thick or more and in its smallest repeat, at the flat cut on this plane that the potential found weakest. Where the grains' planes differ, it's the mean of their two slabs. The work to those faces is the work of that cleaving less the boundary's energy.", "work_of_cleaving_the_perfect_crystal_J_m2": 8.54, "work_of_separation_to_those_faces_J_m2": 4.68}, "r²SCAN_form": {"about": "A bond joins unlike atoms within 2.75 Å, so any between like atoms go uncounted. An atom is disturbed if its nearest shells, of twelve or more atoms, lie, as a root mean square, over a tenth of the shortest bond from their places in either grain. A hole's radius is the distance from its middle to the nearest nucleus. Counts are for one boundary.", "excess_volume_A3_per_A2": 0.26, "repeat_in_coincidence_cells": 1, "repeat's_area_A2": 31.0, "the_boundary's_plane_is": "no mirror or glide plane", "disturbed_atoms_per_nm2": 38.7, "net_bonds_missing_per_nm2": 12.9, "bonds_cut_in_separation_per_nm2": 16.1, "shortest_distances_A": {"bicrystal": {"C–C": 1.54, "C–W": 2.11, "W–W": 2.61}, "bulk": {"C–C": 2.84, "C–W": 2.2, "W–W": 2.84}}, "roomiest_hole's_radius_A": {"bicrystal": 2.05, "bulk": 1.82}}, "r²SCAN_sites": {"about": "The 12 most disturbed of the boundary's unlike sites, and then the bulk's.", "columns": ["element", "height_over_the_boundary_A", "in_each_repeat", "bonds", "shortest_bond_A", "mean_bond_A", "voronoi_volume_A3", "bader_charge_e"], "rows": [["W", -0.67, 1, 5, 2.11, 2.19, 11.5, 1.1], ["C", -0.48, 1, 5, 2.25, 2.27, 10.6, -1.06], ["C", 0.88, 1, 5, 2.18, 2.23, 9.9, -1.08], ["C", 0.27, 1, 6, 2.14, 2.23, 10.9, -1.51], ["W", -1.29, 1, 5, 2.13, 2.18, 11.3, 1.27], ["W", 0.45, 1, 5, 2.11, 2.21, 11.4, 1.39], ["C", 1.75, 1, 5, 2.11, 2.15, 11.7, -1.4], ["W", 1.81, 1, 5, 2.16, 2.19, 11.6, 1.28], ["W", 1.05, 1, 6, 2.14, 2.22, 11.1, 1.43], ["C", -1.34, 1, 6, 2.11, 2.19, 10.7, -1.53], ["W", -1.74, 1, 6, 2.19, 2.27, 11.5, 1.47], ["C", -2.02, 1, 5, 2.14, 2.18, 11.1, -1.39], ["W", "bulk", null, 6, 2.2, 2.2, 10.4, 1.49], ["C", "bulk", null, 6, 2.2, 2.2, 10.4, -1.49]]}, "r²SCAN_other_forms": [{"repeat_in_coincidence_cells": 1, "boundary_energy_J_m2": 3.97, "excess_volume_A3_per_A2": 0.49}, {"repeat_in_coincidence_cells": 2, "boundary_energy_J_m2": 4.289, "excess_volume_A3_per_A2": 0.43}], "r²SCAN_structure": {"about": "The relaxed bicrystal, in Cartesian Å. One boundary lies at z = 12.34, and the other at about 0.", "cell": [[4.065, 0.0, 0.0], [1.043, 7.635, 0.0], [0.0, 0.0, 24.685]], "atoms": ["C 4.55 6.78 0.27", "W 2.49 5.95 0.45", "C 0.48 1.90 0.88", "W 2.59 0.92 1.05", "C 1.63 4.52 1.75", "W 3.70 3.70 1.81", "C 2.61 7.11 2.32", "W 4.66 6.28 2.45", "C 2.67 2.11 2.95", "W 0.62 1.30 3.05", "C 3.71 4.78 3.70", "W 1.68 3.94 3.78", "C 4.74 7.41 4.33", "W 2.70 6.58 4.46", "C 0.67 2.39 4.98", "W 2.71 1.56 5.09", "C 1.72 5.04 5.68", "W 3.76 4.21 5.79", "C 1.72 0.04 6.36", "W 4.80 6.84 6.47", "C 2.76 2.67 7.00", "W 0.73 1.83 7.10", "C 3.81 5.31 7.70", "W 1.77 4.48 7.79", "C 3.82 0.30 8.38", "W 2.83 7.13 8.50", "C 0.77 2.95 8.98", "W 2.81 2.10 9.10", "C 1.82 5.61 9.71", "W 3.86 4.74 9.83", "C 1.89 0.61 10.33", "W 4.93 7.40 10.60", "C 2.86 3.12 11.00", "W 0.80 2.37 11.06", "W 1.86 4.84 11.68", "C 3.91 5.83 11.86", "C 0.56 0.85 12.61", "W 2.62 1.69 12.80", "C 4.63 5.73 13.22", "W 2.52 6.72 13.40", "C 3.48 3.11 14.09", "W 1.41 3.94 14.15", "C 2.49 0.52 14.66", "W 0.44 1.35 14.79", "C 2.43 5.52 15.29", "W 4.49 6.33 15.39", "C 1.40 2.86 16.04", "W 3.43 3.70 16.13", "C 0.37 0.23 16.67", "W 2.40 1.05 16.80", "C 4.44 5.24 17.33", "W 2.40 6.07 17.44", "C 3.38 2.59 18.02", "W 1.35 3.43 18.13", "C 3.38 7.60 18.70", "W 0.31 0.79 18.81", "C 2.35 4.96 19.34", "W 4.38 5.80 19.45", "C 1.30 2.32 20.04", "W 3.33 3.15 20.13", "C 1.29 7.33 20.72", "W 2.28 0.51 20.84", "C 4.34 4.69 21.32", "W 2.29 5.53 21.44", "C 3.29 2.02 22.05", "W 1.25 2.90 22.17", "C 3.22 7.03 22.67", "W 0.18 0.23 22.95", "C 2.24 4.51 23.35", "W 4.31 5.26 23.40", "W 3.25 2.79 24.02", "C 1.20 1.80 24.20"]}, "notes_on_the_results": {"doubts": ["In r²SCAN the cleaved cell is spin-polarised."]}, "run_times": ["search for the boundary's low forms, on the learned potential NEP89 (in LAMMPS) and the learned potential PET-MAD, 2 runs: 709 to 752 s each on 16 vCPUs (AMD EPYC, Intel Xeon).", "r²SCAN relaxation of the bulk, in our DFT code (2 atoms): 23 s on 16 vCPUs (AMD EPYC).", "r²SCAN relaxation of one form of the boundary, with single points of it and of the perfect crystal, in our DFT code, 3 runs (68 to 72 atoms): 323 to 451 s each on 16 vCPUs (Intel Xeon).", "r²SCAN relaxation of one form of the boundary, with single points of it and of the perfect crystal, in our DFT code (148 atoms): 628 s on 32 vCPUs (Intel Xeon).", "r²SCAN relaxation of one form of the boundary, with single points of it and of the perfect crystal, in our DFT code (72 atoms): 27 s on one H100.", "r²SCAN single points of the bicrystal and the perfect crystal, in our DFT code, 3 runs (68 to 148 atoms): 39 to 69 s each on one H100.", "search for the weakest cut, on the learned potential PET-MAD (72 atoms): 65 s on 16 vCPUs (AMD EPYC).", "r²SCAN relaxation and single point of the cleaved cell, in our DFT code, 2 runs (42 to 72 atoms): 30 to 54 s each on one H100.", "PBEsol relaxation of the bulk, in our DFT code (2 atoms): 26 s on 16 vCPUs (AMD EPYC).", "PBEsol single points of the bicrystal and the perfect crystal, in our DFT code (72 atoms): 39 s on one H100.", "PBEsol single point of the cleaved cell, in our DFT code (72 atoms): 28 s on one H100.", "RPBE relaxation of the bulk, in our DFT code (2 atoms): 22 s on 16 vCPUs (AMD EPYC).", "RPBE single points of the bicrystal and the perfect crystal, in our DFT code (72 atoms): 40 s on one H100.", "RPBE single point of the cleaved cell, in our DFT code (72 atoms): 23 s on one H100.", "search for the perfect crystal's weakest flat cut, on the learned potential PET-MAD (42 atoms): 42 s on 8 vCPUs (AMD EPYC)."]}